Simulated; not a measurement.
{"film": "amorphous Ga–Zn oxide (Ga:Zn = 1:1)", "defect": "one H in an oxygen vacancy", "series": "Single H atoms in oxygen vacancies in amorphous Ga–Zn oxide (Ga:Zn = 1:1), from site to site", "method": "Plane-wave PAW DFT in our DFT code, at the one k-point (¼, ¼, ¼) and at the film's own fixed lattice. r²SCAN found the structures, with the middle of a smooth cutoff at 330 eV in the searches and then at 540 eV. HSE06, DD-PBE0 and HISS are single points at those structures, at 510 eV. DD-PBE0 has 1/ε∞ = 0.306 of exact exchange, by the film's calculated ε∞, and HISS is a double range-separated hybrid. An even number of electrons was relaxed without spin, and then tested for a lower magnetic state in r²SCAN, but in the hybrids only at saddles with a narrow gap. \"HSE06, relaxed\" is no single point, but has each structure converged again in HSE06. At each charge DFT relaxed starting structures about the site, and for a full shell that stayed there a learned potential proposed more. The lowest form at the site was taken, which needn't be the lowest in the cell. Where hops were searched, it then settled, step by step, into any lower minimum that it reaches with its electrons kept, either over less than 0.2 eV or, if that minimum is no hop away, by a way no higher than its lowest hop. Values are for the settled form unless they say otherwise. Only forms with the H on metal were searched, and a hydroxyl beside trapped electrons may lie lower. Further electrons count as the defect's if a metal within 4.2 Å of the H has a good share of them, so their trap may be a new bond beside it. Some starts at −1 moved metals or an O by 1 to 3 Å to make room for one, and how fast such a form arises is unknown. The learned potential followed up only the first round of those starts, and only where that gave a new or lower form. A hop moves an O or H by over 1.5 Å to another site, or changes what an H is bonded to. It keeps any trapped electrons at every minimum and saddle on its way, and in r²SCAN has a barrier back of at least 0.15 eV. Its barrier is r²SCAN's highest saddle over the start, with no zero-point energy or correction for images. Where it has several, those within 0.1 eV of that one were tested too, and some lower ones, as where its prefactor is large. Its rate adds the waiting time over any of them that lengthens the wait by a quarter or more in some method. An untested one may still be the slowest. A rate is along that one way, and counts no time in any minimum but the start. A hop's end may fall further. A single hop may be undone, so these aren't the activation energies of diffusion. Climbing-image nudged elastic bands (NEBs) ran towards the likeliest neighbouring minima. A saddle was sought at each hump, and any that converged was relaxed down both sides, until saddles, or NEBs with no hump, joined the two ends, or a few rounds had run. The lowest hops found are given, with each sort of end in turn. Rates are from harmonic transition-state theory with quantum modes and no thermal expansion, times Skodje and Truhlar's tunnelling factor for a parabolic barrier. A prefactor is one saddle's rate divided by exp(−barrier/kT), so it includes the zero-point energy, which the barrier leaves out. Every method's rate has r²SCAN's prefactor, in which any other mode within 15 cm⁻¹ of zero counts as 15. The modes are the whole cell's, at the lower cutoff. Structures and charges are r²SCAN's. In, Ga and Zn count as bonded to O within 2.65, 2.35 and 2.5 Å, and to H within 2.45, 2.2 and 2.25. A bond to O is broken or made if it passes that by 0.15 Å on both sides. Coordinates are in Å from the O, the vacant site, the H or the middle of two H.", "film's_making": "The film is modelled by 8 cubic, periodic and stoichiometric cells of 162 atoms, with no surface and no hydrogen of their own. A learned potential cooled each from a melt, at 10 K/ps from 1,900 to 700 K, at no pressure. r²SCAN relaxed the cells to zero pressure, though a cube keeps a shear stress of about 1 GPa, and aged them: it put a vacancy (neutral, and +2) or a proton at each O, or a hydride beside each metal atom, relaxed, undid that and relaxed again, and kept any form that was over 0.04 eV lower with no O–O or metal–metal bond. A wider search can still find lower ones. A sputtered or ALD film isn't made so, and its structure may differ.", "known_errors": "At 34 sites r²SCAN's search was repeated with twice the effort and another seed. Of their 50 lowest barriers, 37 stayed within 0.05 eV. The rest moved by a median of 24%, and three several-fold, mostly as the defect began in another form. At the full cutoff and with opposite finite differences, 12 hops' r²SCAN prefactors moved by 0.08 of a decade (root mean square; 20%), but the harmonic approximation itself wasn't tested. Converged again in cells eight times as large, in r²SCAN at the lower cutoff, 61 barriers moved by 0.10 eV (root mean square; 12% of their mean), and most where the defect rearranges the film widely. Nine more had saddles whose filled level lay over r²SCAN's conduction edge or within 0.3 eV of it, and at least four of those ionised. Even with their electrons kept at the defect, the nine fell by 25% on average (17% in HSE06 at those structures), and two by over 75%. At the same structures, 31 r²SCAN barriers differed in VASP by 0.05 eV (root mean square; 6%). Against the RPA at the same structures, 36 barriers of defects with H were on average 12% lower in r²SCAN, and 7 to 8% in HSE06 and DD-PBE0, while HISS's scattered by 12%. For 24 of bare vacancies, the root mean square difference was 5% in HSE06 and DD-PBE0, 10% in r²SCAN and 14% in HISS.", "lab_check": "We found no measured barrier or rate that is known to be this defect's, so these values are unchecked. Models of films' anneals and transistors' drift that were built on like calculations have missed their tests against measurements.", "cell": {"atoms": "Ga36 Zn36 O90", "side_Å": 12.64, "film's_density_g/cm³": 5.17}, "site": "cell 4, site 148 (Ga2Zn2), an O that was chosen at random, apart from its cell's others", "charges": [{"charge": "+1", "start": {"vacant_O_site_in_the_perfect_film": {"its_metals_(and_how_many_O_each_has)": "Ga at 1.85 Å (4 O), Ga at 1.89 Å (5 O), Zn at 2.12 Å (4 O), Zn at 2.25 Å (5 O)", "Bader_charge_e": -1.33, "electron's_potential_energy_over_the_mean_at_O_eV": -0.04}, "hydrogen_is": "H on metal", "hydrogen": [{"nearest_O_Å": 2.526, "its_metals": "Ga at 1.62 Å (3 O), Ga at 2.10 Å (4 O)", "Bader_charge_e": -0.47}]}, "search": "36 relaxations at neighbouring places, 24 NEBs and 34 saddles", "hops": [{"hop": "from H on metal to a hydroxyl", "saddles_on_the_way": 2, "H_moves_Å": [2.04], "film's_change": {"furthest_move": "O by 1.04 Å", "move_over_0.5_Å": "2 O, 4 Zn and 1 Ga", "bonds_broken": "5 Zn–O", "bonds_made": "4 Zn–O"}, "saddle": {"its_unstable_mode_moves_most": "H", "hydrogen": [{"nearest_O_Å": 1.378, "next_O_Å": 2.44, "between_those_O_Å": 2.82, "nearest_O's_metals": "Zn at 1.94 Å (4 O), Zn at 2.00 Å (5 O), Zn at 2.02 Å (4 O), Zn at 2.39 Å (5 O)", "its_metals": "Ga at 1.77 Å (3 O)", "Bader_charge_e": 0.05}], "atoms_within_3.5_Å_of_the_moving_H_xyz": "H 0.00 0.00 0.00; O 0.96 0.97 0.17; Ga -0.50 -1.34 -1.03; Zn 0.41 -0.15 2.21; Zn 0.47 1.56 -1.70; O 0.76 -0.37 -2.29; O -1.19 1.12 1.94; Zn 2.82 0.46 0.01; Zn 0.40 2.51 1.33; Ga -2.69 0.60 0.94; O 1.30 -1.87 2.03; O -0.07 -3.06 -0.10; O -1.36 2.06 -2.05; Zn -0.39 -2.88 1.77; Zn 1.95 -2.80 0.33; O -1.36 -1.98 -2.54", "imaginary_wavenumber_cm⁻¹": 1220}, "end": {"hydrogen_is": "a hydroxyl", "hydrogen": [{"nearest_O_Å": 0.971, "next_O_Å": 2.42, "between_those_O_Å": 2.75, "nearest_O's_metals": "Zn at 1.96 Å (4 O), Zn at 2.02 Å (5 O), Zn at 2.06 Å (4 O)", "Bader_charge_e": 0.53}], "trapped_electrons": {"of_the_highest_filled_level": "Ga with 3 O has 18% (and gains 0.77 e), Ga with 4 O has 13% (and gains 0.47 e)", "closest_of_those_metals": "Ga–Ga at 2.73 Å, against 3.52 in the perfect film"}}, "end_over_the_start_eV": {"r²SCAN": 0.32, "HSE06": 0.3, "DD-PBE0": 0.35, "HISS": 0.46, "HSE06, relaxed": 0.31}, "barrier_eV": {"r²SCAN": 1.22, "HSE06": 1.3, "DD-PBE0": 1.37, "HISS": 1.51, "HSE06, relaxed": 1.3}, "barrier's_range_across_methods": {"eV": 0.3, "percent_of_their_mean": 22}, "zero-point_change_eV": -0.05, "rates": {"100 °C": {"prefactor_THz": 120.0, "log10_of_the_rate_per_second": {"r²SCAN": -2.4, "HSE06": -3.4, "DD-PBE0": -4.4, "HISS": -6.3, "HSE06, relaxed": -3.5}, "range_in_decades": 4.0, "H's_rate_over_D's": 3.3}, "250 °C": {"prefactor_THz": 46.0, "log10_of_the_rate_per_second": {"r²SCAN": 1.9, "HSE06": 1.2, "DD-PBE0": 0.5, "HISS": -0.9, "HSE06, relaxed": 1.1}, "range_in_decades": 2.8, "H's_rate_over_D's": 2.1}, "400 °C": {"prefactor_THz": 32.0, "log10_of_the_rate_per_second": {"r²SCAN": 4.4, "HSE06": 3.8, "DD-PBE0": 3.3, "HISS": 2.2, "HSE06, relaxed": 3.8}, "range_in_decades": 2.2, "H's_rate_over_D's": 1.7}}}, {"hop": "from H on metal to a hydroxyl", "saddles_on_the_way": 2, "H_moves_Å": [2.79], "film's_change": {"furthest_move": "O by 1.11 Å", "move_over_0.5_Å": "2 O, 3 Zn and 1 Ga", "bonds_broken": "4 Zn–O", "bonds_made": "4 Zn–O"}, "saddle": {"its_unstable_mode_moves_most": "H", "hydrogen": [{"nearest_O_Å": 1.275, "next_O_Å": 2.77, "between_those_O_Å": 3.78, "nearest_O's_metals": "Ga at 1.91 Å (4 O), Ga at 1.95 Å (4 O), Zn at 2.01 Å (4 O)", "Bader_charge_e": 0.18}], "atoms_within_3.5_Å_of_the_moving_H_xyz": "H 0.00 0.00 0.00; O -1.18 0.41 0.27; Ga 1.66 -0.72 -0.44; Ga -0.35 1.37 1.70; Zn -2.45 -1.15 0.31; O 1.10 -1.51 -2.05; Ga -1.97 1.96 -0.60; O -0.85 2.90 0.60; O -1.84 -2.21 -1.29; O 1.01 2.70 -1.34; O -1.62 -2.14 1.74; O -1.46 1.64 -2.37; O 2.32 -2.32 0.56; O 1.23 1.79 2.55; Ga -0.18 -2.81 -1.87; O 3.06 0.24 -1.49", "imaginary_wavenumber_cm⁻¹": 1239}, "end": {"hydrogen_is": "a hydroxyl", "hydrogen": [{"nearest_O_Å": 0.975, "next_O_Å": 2.3, "between_those_O_Å": 2.81, "nearest_O's_metals": "Ga at 1.91 Å (4 O), Zn at 2.00 Å (4 O), Ga at 2.29 Å (4 O)", "Bader_charge_e": 0.61}], "trapped_electrons": {"in_a_bond_whose_level_is_mixed_with_r²SCAN's_highest_valence_state,_or_lies_under_it": "Ga with 4 O (and gains 0.59 e), Ga with 3 O (and gains 0.63 e)", "closest_of_those_metals": "Ga–Ga at 2.67 Å, against 3.52 in the perfect film"}}, "end_over_the_start_eV": {"r²SCAN": 0.13, "HSE06": 0.13, "DD-PBE0": 0.18, "HISS": 0.31, "HSE06, relaxed": 0.13}, "barrier_eV": {"r²SCAN": 1.32, "HSE06": 1.43, "DD-PBE0": 1.53, "HISS": 1.71, "HSE06, relaxed": 1.44}, "barrier's_range_across_methods": {"eV": 0.39, "percent_of_their_mean": 27}, "zero-point_change_eV": -0.08, "rates": {"100 °C": {"prefactor_THz": 920.0, "log10_of_the_rate_per_second": {"r²SCAN": -2.9, "HSE06": -4.4, "DD-PBE0": -5.7, "HISS": -8.2, "HSE06, relaxed": -4.5}, "range_in_decades": 5.3, "H's_rate_over_D's": 3.6}, "250 °C": {"prefactor_THz": 300.0, "log10_of_the_rate_per_second": {"r²SCAN": 1.8, "HSE06": 0.7, "DD-PBE0": -0.3, "HISS": -2.0, "HSE06, relaxed": 0.6}, "range_in_decades": 3.8, "H's_rate_over_D's": 2.1}, "400 °C": {"prefactor_THz": 200.0, "log10_of_the_rate_per_second": {"r²SCAN": 4.4, "HSE06": 3.6, "DD-PBE0": 2.8, "HISS": 1.5, "HSE06, relaxed": 3.5}, "range_in_decades": 3.0, "H's_rate_over_D's": 1.8}}}, {"hop": "H moves among the metals", "saddles_on_the_way": 1, "H_moves_Å": [4.3], "film's_change": {"furthest_move": "Ga by 1.18 Å", "move_over_0.5_Å": "1 Ga"}, "saddle": {"its_unstable_mode_moves_most": "H", "hydrogen": [{"nearest_O_Å": 2.206, "its_metals": "Ga at 1.53 Å (3 O), Zn at 1.91 Å (5 O)", "Bader_charge_e": -0.35}], "atoms_within_3.5_Å_of_the_moving_H_xyz": "H 0.00 0.00 0.00; Ga -1.35 -0.08 -0.71; Zn 0.99 -0.98 1.31; O 2.12 0.44 0.44; O 1.37 -1.91 -0.62; O -0.69 1.56 -1.74; O -0.09 0.17 2.52; O -2.17 -1.20 0.63; Zn 1.27 1.58 -2.02; Zn 1.61 2.41 0.57; Zn -1.79 -0.78 2.40; Ga 2.90 -0.87 -0.76; Zn -0.73 2.01 2.30; O -0.16 3.13 0.79; O -2.59 -0.33 -2.01; O 2.50 0.06 -2.31", "imaginary_wavenumber_cm⁻¹": 127}, "end": {"hydrogen_is": "H on metal", "hydrogen": [{"nearest_O_Å": 2.29, "its_metals": "Ga at 1.54 Å (3 O)", "Bader_charge_e": -0.34}]}, "end_over_the_start_eV": {"r²SCAN": 1.06, "HSE06": 1.06, "DD-PBE0": 1.04, "HISS": 1.0, "HSE06, relaxed": 1.06}, "barrier_eV": {"r²SCAN": 1.56, "HSE06": 1.58, "DD-PBE0": 1.59, "HISS": 1.6, "HSE06, relaxed": 1.58}, "barrier's_range_across_methods": {"eV": 0.04, "percent_of_their_mean": 3}, "zero-point_change_eV": 0.02, "rates": {"100 °C": {"prefactor_THz": 3.7, "log10_of_the_rate_per_second": {"r²SCAN": -8.5, "HSE06": -8.7, "DD-PBE0": -8.9, "HISS": -9.1, "HSE06, relaxed": -8.8}, "range_in_decades": 0.6, "H's_rate_over_D's": 0.9}, "250 °C": {"prefactor_THz": 5.0, "log10_of_the_rate_per_second": {"r²SCAN": -2.3, "HSE06": -2.5, "DD-PBE0": -2.6, "HISS": -2.8, "HSE06, relaxed": -2.5}, "range_in_decades": 0.4, "H's_rate_over_D's": 1.0}, "400 °C": {"prefactor_THz": 5.8, "log10_of_the_rate_per_second": {"r²SCAN": 1.1, "HSE06": 1.0, "DD-PBE0": 0.9, "HISS": 0.8, "HSE06, relaxed": 0.9}, "range_in_decades": 0.3, "H's_rate_over_D's": 1.0}}}]}], "note_on_the_runs": "A run of rough relaxations has up to four, with the time of all and the steps of the longest.", "run_times": ["rough r²SCAN relaxations of a search, in our DFT code, 9 runs (162 atoms): 444 to 1,942 s each on 4 vCPUs (AMD EPYC, Intel Xeon).", "rough r²SCAN bands, with their saddles and descents, in our DFT code, 24 runs (162 atoms): 760 to 5,510 s each on 4 vCPUs (AMD EPYC, Intel Xeon).", "r²SCAN saddle search and single point, in our DFT code, 3 runs (162 atoms): 174 to 194 s each on 8 vCPUs (AMD EPYC).", "single points in HSE06, DD-PBE0, HISS, with the search for lower states, in our DFT code, 5 runs (162 atoms): 533 to 2,243 s each on 16 vCPUs (AMD EPYC, Intel Xeon).", "HSE06 saddle search and single point, in our DFT code, 2 runs (162 atoms): 27 to 31 s each on one H100.", "r²SCAN relaxation and single point, in our DFT code, 3 runs (162 atoms): 157 to 706 s each on 8 vCPUs (AMD EPYC, Intel Xeon).", "HSE06 relaxation and single point, in our DFT code, 2 runs (162 atoms): 384 to 444 s each on 16 vCPUs (AMD EPYC).", "the whole cell's rough r²SCAN force constants, by finite differences, in our DFT code, 4 runs (162 atoms): 160 to 196 s each on one H100.", "HSE06 relaxation and single point, in our DFT code (162 atoms): 27 s on one H100.", "HSE06 saddle search and single point, in our DFT code (162 atoms): 478 s on 16 vCPUs (AMD EPYC).", "single points in HSE06, DD-PBE0, HISS, with the search for lower states, in our DFT code (162 atoms): 50 s on one H100."]}